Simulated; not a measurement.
{"series": "Ordered monolayers: R–NH₂ → RNH₂*; bare Al(111); 4.15 molecules per nm²", "what_changes": "the tail", "about": "These values are gathered from the members' own records, and the series may have further members that aren't given here. A pair of members is compared in the methods that have both. The methods disagree on it if two put it in opposite orders, each by more than any stated margin, and it's otherwise too close to tell if one is within that margin. Signs are counted likewise. A percentage is null where the mean size is within the margin. Agreement between methods doesn't show that they're right.", "quantities": [{"quantity": "the energy of the equation, per molecule, in eV", "methods_and_checks": ["Plane-wave PAW DFT in VASP 6.6.1, at 0 K with no vibrations. rev-vdW-DF2 relaxed the structures, and r²SCAN+rVV10, optB88-vdW and BEEF-vdW are single points on those. This slab is thin: in single points with six more planes, three layers bound 0.05 to 0.14 eV (3 to 4%) more weakly, and their changes of work function were up to 0.1 eV (8%) more negative. These calculations missed our marks against measured monolayers, as their changes of work function are off by 69 to 87%, mostly too negative, and their energies are unchecked. A second, harder search of 55 random layers found a packing over 0.1 eV lower for 3 of them, by up to 0.3 eV (16%). It moved their changes of work function, which depend strongly on the packing, by about 0.14 eV (12%) on average, and by up to 1.6 eV."], "members": [{"member": "R = butyl", "rev-vdW-DF2": -0.91, "r²SCAN+rVV10": -0.9, "optB88-vdW": -1.01, "BEEF-vdW": -0.67}, {"member": "R = phenyl", "note": "Not every molecule has a bond to the face, going by distances.", "rev-vdW-DF2": -0.9, "r²SCAN+rVV10": -0.91, "optB88-vdW": -1.05, "BEEF-vdW": -0.6}, {"member": "R = octyl", "rev-vdW-DF2": -1.26, "r²SCAN+rVV10": -1.26, "optB88-vdW": -1.52, "BEEF-vdW": -0.93}, {"member": "R = dodecyl", "rev-vdW-DF2": -1.57, "r²SCAN+rVV10": -1.59, "optB88-vdW": -1.98, "BEEF-vdW": -0.96}, {"member": "R = octadecyl", "rev-vdW-DF2": -2.12, "r²SCAN+rVV10": -2.12, "optB88-vdW": -2.73, "BEEF-vdW": -1.6}], "agreement": {"margin": 0.1, "all methods": {"on_each_member's_sign": {"agree": 5, "disagree": 0}, "on_each_pair's_order": {"agree": 8, "disagree": 0, "too_close_to_tell": 2}}, "r²SCAN+rVV10 against rev-vdW-DF2": {"on_each_member's_sign": {"agree": 5, "disagree": 0}, "on_each_pair's_order": {"agree": 9, "disagree": 0, "too_close_to_tell": 1}, "mean_difference": -0.004, "mean_absolute_difference_as_percent_of_the_mean_size": 0.6, "mean_absolute_difference_in_changes_between_members_as_percent_of_their_mean_size": 2.3}, "optB88-vdW against rev-vdW-DF2": {"on_each_member's_sign": {"agree": 5, "disagree": 0}, "on_each_pair's_order": {"agree": 9, "disagree": 0, "too_close_to_tell": 1}, "mean_difference": -0.306, "mean_absolute_difference_as_percent_of_the_mean_size": 22.6, "mean_absolute_difference_in_changes_between_members_as_percent_of_their_mean_size": 41.3}, "BEEF-vdW against rev-vdW-DF2": {"on_each_member's_sign": {"agree": 5, "disagree": 0}, "on_each_pair's_order": {"agree": 8, "disagree": 0, "too_close_to_tell": 2}, "mean_difference": 0.4, "mean_absolute_difference_as_percent_of_the_mean_size": 29.6, "mean_absolute_difference_in_changes_between_members_as_percent_of_their_mean_size": 31.0}}}, {"quantity": "the change of work function, in eV"}]}